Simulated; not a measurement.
{"material": "R-3c Al₂O₃(0001) on Pnma Sb₂Se₃(100)", "family": "junctions of semiconductors and insulators", "design": {"substrate": "Sb2Se3", "film": "Al2O3", "fit": 1}, "method": "One abrupt interface between two stoichiometric slabs in vacuum, at 0 K, with the film strained to the substrate. Indices are on the axes of each space group's standard setting. Each crystal was relaxed beforehand in r²SCAN+rVV10 in VASP. The learned potential PET-MAD ranked its faces and endings, and with D3 chose the arrangement, and but for magnetic metals and some other magnets set the film's thinning and inner displacements and each slab's far face, which DFT holds as they are. r²SCAN+rVV10 in our DFT code (PAW, 480 eV, dipole correction) relaxed up to 6 Å on each side of the interface, and the same atoms of each slab alone, for up to three pairs of endings. The values are those of the pair with the highest work of separation less the cost of its two cuts, which is the potential's less what the bare slabs gain in DFT. Band edges are those of the unstrained bulk crystals in HSE06, plus any spin–orbit shift from r²SCAN in VASP, lined up by the atoms' potentials in each slab's middle, and followed to the interface along any field there.", "check_against_measurements": {"summary": "The valence offsets were compared with published measurements on 103 pairs, whatever face was measured, and the conduction offsets on 40, many of them derived from measured gaps. They were 0.91 and 0.93 eV off (root mean square). Half of the valence offsets were within 0.38 eV, but 19 missed by over 1 eV, and the worst by 3.9 eV. Sorted afterwards, those with a face that is said to be made neutral by a partly filled plane, or with a warning of a field, did no better than predicting no change, and those with a gap of over 6 eV were about 1.2 eV off. The work and the dipole are unchecked. About a fifth of the library was added after this comparison: most of its magnets, ordered alloys and semimetals, every crystal of over 24 atoms, and those with Pr, Nd or a noble gas.", "properties": {"valence offset": {"bar": "missed, with a mean error in a change of 0.92 eV, against a bar of 0.35 and 1.76 for predicting no change", "least_change_taken_as_resolved": "0.95 eV"}, "conduction offset": {"bar": "missed, with a mean error in a change of 0.70 eV, against a bar of 0.35 and 1.42 for predicting no change", "least_change_taken_as_resolved": "0.95 eV"}}}, "known_limit": "Our DFT code often warns that a k-mesh, which is shifted off Γ, lacks the crystal's symmetry. For 107 bulk crystals with that warning, the HSE06 gaps were within 0.1 eV of VASP's. Its effect on the slabs is untested.", "warnings": ["Nothing tests how far the two crystals would react in time, or whether this interface could be grown. Other faces, endings or oxygen contents can give very different values."], "substrate": {"formula": "Sb2Se3", "space_group": "Pnma", "lattice_lengths_A": [11.993, 3.991, 11.636], "face": "(100)", "cells_in_the_ending": 1, "outer_planes_before_relaxing": "Se, SbSe at 0.9 Å, SbSe at 2.0 Å, SbSe at 3.0 Å", "on_the_relaxed_bare_face": "each element's outermost atom lies at a depth of 0.0 Å for Se and 0.9 Å for Sb", "hse06_gap_eV": 1.34, "r2scan_rvv10_gap_without_spin_orbit_coupling_eV": 1.12, "spin_orbit_coupling_included": true, "bare_ionisation_energy_eV": 5.47, "bare_electron_affinity_eV": 4.13}, "film": {"formula": "Al2O3", "space_group": "R-3c", "lattice_lengths_A": [4.749, 4.749, 12.952], "face": "(0001)", "cells_in_the_ending": 1, "outer_planes_before_relaxing": "Al, O₃ at 0.8 Å, Al at 1.7 Å, Al at 2.2 Å", "on_the_relaxed_bare_face": "each element's outermost atom lies at a depth of 0.0 Å for Al and 0.2 Å for O", "note": "The lattice lengths are the unstrained crystal's, and the bare levels the strained film's.", "hse06_gap_eV": 8.2, "r2scan_rvv10_gap_without_spin_orbit_coupling_eV": 7.18, "spin_orbit_coupling_included": false, "bare_ionisation_energy_eV": 7.03, "bare_electron_affinity_eV": -1.17}, "fit": "5 cells of Al₂O₃(0001) on 2 of Sb₂Se₃(100), with [10-10] along [010], in 92.9 Å² and 280 atoms; the film is strained by −2.0% and −2.9% in the plane and +1.3% along its normal", "values": {"valence_offset_eV": -0.9, "conduction_offset_eV": 5.95, "work_of_separation_J_per_m2": 0.39, "shortest_distance_across_A": 2.56, "interface_dipole_eV": 0.65, "alignment": "straddling (type I), with the lower conduction edge in Sb₂Se₃ and the higher valence edge in Sb₂Se₃"}, "standard_errors": {}, "definitions": {"valence_offset_eV": "The film's valence edge less the substrate's.", "conduction_offset_eV": "The film's conduction edge less the substrate's.", "work_of_separation_J_per_m2": "The energy to part the interface into two relaxed slabs, with the film still strained.", "shortest_distance_across_A": "The shortest distance between an atom of the substrate and one of the film.", "interface_dipole_eV": "How far joining raises the film's levels against the substrate's, from where a common vacuum level puts them."}, "search": ["the learned potential PET-MAD, with D3's dispersion, relaxed 32 placings, and has a work of separation of 0.49 J/m² for this one", "Sb₂Se₃ ends, before relaxing and in one cell of its face, in Se, SbSe at 0.9 Å, SbSe at 2.0 Å, SbSe at 3.0 Å", "Al₂O₃ ends, before relaxing and in one cell of its face, in Al, O₃ at 0.8 Å, Al at 1.7 Å, Al at 2.2 Å"], "other_endings": [], "bonding": "shortest distance across 2.56 Å (Al–Se, the film's atom first); contacts within 1.17 times their covalent radii and 0.7 Å of both atoms' shortest: Al–Se 2.2 per nm² at 2.56–2.57 Å", "structure": {"cell_A": [[-7.983, 0.0, 0.0], [-3.991, -11.636, 0.0], [0.0, 0.0, 56.0]], "symbols": "Se Sb Se Se Sb Sb Se Se Sb Se Se Sb Se Se Sb Sb Se Se Sb Se Se Sb Se Se Sb Sb Se Se Sb Se Se Sb Se Se Sb Sb Se Se Sb Se Se Sb Se Se Sb Sb Se Se Sb Se Se Sb Se Se Sb Sb Se Se Sb Se Se Sb Se Se Sb Sb Se Se Sb Se Se Sb Se Se Sb Sb Se Se Sb Se Al O O O Al Al O O O Al Al O O O Al Al O O O Al Al O O O Al Al O O O Al Al O O O Al Al O O O Al Al O O O Al Al O O O Al Al O O O Al Al O O O Al Al O O O Al Al O O O Al Al O O O Al Al O O O Al Al O O O Al Al O O O Al Al O O O Al Al O O O Al Al O O O Al Al O O O Al Al O O O Al Al O O O Al Al O O O Al Al O O O Al Al O O O Al Al O O O Al Al O O O Al Al O O O Al Al O O O Al Al O O O Al Al O O O Al Al O O O Al Al O O O Al Al O O O Al Al O O O Al Al O O O Al Al O O O Al Al O O O Al", "substrate_atoms": 80, "positions_from_the_learned_potential_A": [[-6.99, -9.42, 7.3], [-5.0, -11.11, 8.17], [-5.0, -6.36, 8.12], [-6.99, -1.55, 9.3], [-6.99, -7.59, 9.36], [-4.99, -3.76, 10.28], [-4.99, -10.14, 10.55], [-6.99, -5.22, 11.38], [-6.99, -0.42, 11.63], [-4.99, -2.25, 12.45], [-6.99, -8.07, 13.4], [-4.99, -6.26, 14.18], [-4.99, -11.0, 14.4], [-6.99, -4.33, 15.29], [-6.99, -9.64, 15.57], [-4.99, -2.0, 16.29], [-4.99, -7.3, 16.57], [-6.99, -0.63, 17.46], [-6.99, -5.38, 17.67], [-4.99, -3.57, 18.45], [-6.99, -9.39, 19.4], [-4.99, -11.2, 20.18], [-4.99, -6.45, 20.39], [-6.99, -1.49, 21.28], [-6.99, -7.81, 21.56], [-4.99, -3.82, 22.28], [-4.99, -10.15, 22.56], [-6.99, -5.18, 23.45], [-6.99, -0.44, 23.66], [-4.99, -2.25, 24.44], [-7.01, -8.04, 25.36], [-5.01, -6.17, 26.14], [-4.99, -10.94, 26.43], [-6.99, -4.37, 27.26], [-7.03, -9.4, 27.58], [-5.0, -1.55, 28.25], [-5.0, -7.41, 28.46], [-7.04, -0.49, 29.65], [-7.02, -5.42, 29.61], [-5.02, -3.48, 30.26], [-10.98, -9.42, 7.3], [-8.99, -11.11, 8.17], [-8.99, -6.36, 8.12], [-2.99, -1.55, 9.3], [-3.0, -7.59, 9.36], [-8.99, -3.76, 10.28], [-8.98, -10.14, 10.55], [-3.0, -5.22, 11.38], [-3.0, -0.42, 11.63], [-1.0, -2.25, 12.45], [-2.99, -8.07, 13.4], [-8.98, -6.26, 14.18], [-8.98, -11.0, 14.4], [-2.99, -4.33, 15.29], [-10.98, -9.64, 15.57], [-1.0, -2.0, 16.29], [-8.98, -7.3, 16.57], [-2.99, -0.63, 17.46], [-2.99, -5.38, 17.67], [-8.98, -3.57, 18.45], [-10.98, -9.39, 19.4], [-8.98, -11.2, 20.18], [-8.98, -6.45, 20.39], [-2.99, -1.49, 21.28], [-2.99, -7.81, 21.56], [-8.98, -3.82, 22.28], [-8.98, -10.15, 22.56], [-2.99, -5.18, 23.45], [-2.99, -0.44, 23.66], [-1.0, -2.25, 24.44], [-3.0, -8.05, 25.36], [-9.01, -6.15, 26.16], [-8.99, -10.94, 26.44], [-3.02, -4.36, 27.28], [-10.97, -9.45, 27.57], [-1.01, -1.4, 28.14], [-8.99, -7.32, 28.54], [-2.97, -0.5, 29.65], [-3.06, -5.32, 29.68], [-8.99, -3.81, 30.4], [-0.94, -0.3, 48.7], [-7.48, -1.11, 48.45], [-2.35, -1.17, 48.46], [-8.97, -3.3, 48.45], [-7.59, -2.63, 47.53], [-6.27, -9.62, 47.28], [-6.35, -1.91, 46.27], [-7.59, -4.09, 46.27], [-0.86, -1.91, 46.27], [-0.94, -0.31, 45.38], [-7.6, -2.63, 44.95], [-2.18, -1.03, 44.07], [-4.93, -10.51, 44.07], [-7.7, -1.02, 44.08], [-2.27, -2.64, 43.21], [-0.95, -0.31, 42.75], [-1.04, -1.92, 41.89], [-6.27, -11.05, 41.89], [-7.5, -4.25, 41.88], [-7.59, -2.64, 41.02], [-6.27, -0.31, 40.57], [-8.83, -3.35, 39.7], [-7.6, -1.21, 39.7], [-6.37, -3.35, 39.7], [-0.94, -0.31, 38.83], [-7.6, -2.64, 38.38], [-11.69, -11.23, 37.51], [-0.95, -1.74, 37.51], [-6.17, -11.23, 37.51], [-2.27, -2.64, 36.63], [-0.95, -0.31, 36.19], [-7.51, -1.04, 35.31], [-2.29, -1.18, 35.31], [-9.01, -3.34, 35.33], [-7.59, -2.65, 34.3], [-6.26, -0.34, 34.03], [-6.35, -1.87, 33.14], [-7.52, -4.11, 33.18], [-0.91, -1.98, 33.13], [-0.94, -0.33, 32.84], [-4.94, -2.63, 48.7], [-3.49, -3.43, 48.45], [-6.34, -3.5, 48.46], [-4.97, -5.63, 48.45], [-3.6, -4.96, 47.53], [-6.27, -0.31, 47.28], [-2.36, -4.23, 46.27], [-3.6, -6.42, 46.27], [-4.86, -4.24, 46.27], [-4.93, -2.64, 45.38], [-3.61, -4.96, 44.95], [-6.17, -3.35, 44.07], [-4.93, -1.21, 44.07], [-3.71, -3.35, 44.08], [-6.26, -4.96, 43.21], [-4.94, -2.64, 42.75], [-5.04, -4.25, 41.89], [-6.27, -1.74, 41.89], [-3.51, -6.58, 41.88], [-3.6, -4.96, 41.02], [-2.28, -2.63, 40.57], [-4.84, -5.68, 39.7], [-3.6, -3.53, 39.7], [-2.38, -5.68, 39.7], [-4.93, -2.64, 38.83], [-3.61, -4.97, 38.38], [-3.71, -1.92, 37.51], [-4.94, -4.07, 37.51], [-6.17, -1.92, 37.51], [-6.26, -4.96, 36.63], [-4.94, -2.63, 36.18], [-3.51, -3.37, 35.35], [-6.29, -3.52, 35.35], [-5.02, -5.7, 35.33], [-3.6, -4.95, 34.32], [-2.3, -2.65, 34.05], [-2.39, -4.19, 33.19], [-3.54, -6.42, 33.1], [-4.89, -4.28, 33.22], [-4.94, -2.68, 32.64], [-4.94, -7.28, 48.7], [-3.49, -8.09, 48.45], [-6.34, -8.16, 48.46], [-4.97, -10.28, 48.45], [-3.6, -9.61, 47.53], [-6.27, -4.96, 47.28], [-10.34, -8.89, 46.27], [-11.58, -11.07, 46.27], [-4.86, -8.89, 46.27], [-4.93, -7.29, 45.38], [-3.61, -9.62, 44.95], [-6.17, -8.01, 44.07], [-4.93, -5.86, 44.07], [-3.71, -8.01, 44.08], [-6.26, -9.62, 43.21], [-4.94, -7.29, 42.75], [-5.04, -8.9, 41.89], [-6.27, -6.39, 41.89], [-11.49, -11.23, 41.88], [-3.6, -9.62, 41.02], [-10.26, -7.29, 40.57], [-4.84, -10.34, 39.7], [-3.6, -8.19, 39.7], [-10.36, -10.33, 39.7], [-4.93, -7.29, 38.83], [-3.61, -9.62, 38.38], [-3.71, -6.57, 37.51], [-4.94, -8.72, 37.51], [-6.17, -6.58, 37.51], [-6.26, -9.62, 36.62], [-4.94, -7.29, 36.19], [-3.53, -8.02, 35.3], [-6.28, -8.17, 35.3], [-5.02, -10.34, 35.32], [-3.6, -9.62, 34.29], [-10.25, -7.26, 34.03], [-10.37, -8.8, 33.12], [-11.52, -11.09, 33.13], [-4.9, -8.97, 33.12], [-4.94, -7.31, 32.92], [-8.93, -4.95, 48.7], [-7.48, -5.76, 48.45], [-2.35, -5.83, 48.46], [-8.97, -7.95, 48.45], [-7.59, -7.29, 47.53], [-2.28, -2.63, 47.28], [-6.35, -6.56, 46.27], [-7.59, -8.74, 46.27], [-8.85, -6.57, 46.27], [-8.92, -4.96, 45.38], [-7.6, -7.29, 44.95], [-2.18, -5.68, 44.07], [-8.93, -3.53, 44.07], [-7.7, -5.68, 44.08], [-10.25, -7.29, 43.21], [-8.93, -4.97, 42.75], [-9.03, -6.57, 41.89], [-2.28, -4.07, 41.89], [-7.5, -8.9, 41.88], [-7.59, -7.29, 41.02], [-6.27, -4.96, 40.57], [-8.83, -8.01, 39.7], [-7.6, -5.86, 39.7], [-6.37, -8.01, 39.7], [-8.92, -4.96, 38.83], [-7.6, -7.29, 38.38], [-7.7, -4.25, 37.51], [-8.93, -6.39, 37.51], [-2.18, -4.25, 37.51], [-10.26, -7.28, 36.62], [-8.93, -4.95, 36.18], [-7.51, -5.71, 35.33], [-2.29, -5.85, 35.33], [-9.01, -8.01, 35.3], [-7.61, -7.27, 34.27], [-6.27, -4.96, 34.07], [-6.38, -6.48, 33.12], [-7.53, -8.74, 33.12], [-8.89, -6.56, 33.11], [-8.93, -4.91, 32.67], [-8.93, -9.61, 48.7], [-7.48, -10.41, 48.45], [-10.33, -10.48, 48.46], [-4.97, -0.97, 48.45], [-3.6, -0.31, 47.53], [-10.26, -7.29, 47.28], [-6.35, -11.21, 46.27], [-3.6, -1.76, 46.27], [-8.85, -11.22, 46.27], [-8.92, -9.62, 45.38], [-3.61, -0.31, 44.95], [-10.16, -10.34, 44.07], [-8.93, -8.19, 44.07], [-7.7, -10.33, 44.08], [-6.26, -0.31, 43.21], [-8.93, -9.62, 42.75], [-9.03, -11.23, 41.89], [-10.26, -8.72, 41.89], [-3.51, -1.92, 41.88], [-3.6, -0.31, 41.02], [-6.27, -9.62, 40.57], [-4.84, -1.03, 39.7], [-7.6, -10.51, 39.7], [-2.38, -1.02, 39.7], [-8.92, -9.62, 38.83], [-3.61, -0.31, 38.38], [-7.7, -8.9, 37.51], [-8.93, -11.05, 37.51], [-10.16, -8.9, 37.51], [-6.26, -0.31, 36.62], [-8.93, -9.62, 36.19], [-7.52, -10.35, 35.3], [-10.27, -10.49, 35.3], [-5.02, -1.02, 35.33], [-3.61, -0.34, 34.27], [-6.28, -9.63, 34.04], [-6.38, -11.16, 33.12], [-3.57, -1.8, 33.14], [-8.89, -11.28, 33.11], [-8.93, -9.62, 32.87]], "relaxed_positions_A": [[-6.99, -9.42, 7.3], [-5.0, -11.11, 8.17], [-5.0, -6.36, 8.12], [-6.99, -1.55, 9.3], [-6.99, -7.59, 9.36], [-4.99, -3.76, 10.28], [-4.99, -10.14, 10.55], [-6.99, -5.22, 11.38], [-6.99, -0.42, 11.63], [-4.99, -2.25, 12.45], [-6.99, -8.07, 13.4], [-4.99, -6.26, 14.18], [-4.99, -11.0, 14.4], [-6.99, -4.33, 15.29], [-6.99, -9.64, 15.57], [-4.99, -2.0, 16.29], [-4.99, -7.3, 16.57], [-6.99, -0.63, 17.46], [-6.99, -5.38, 17.67], [-4.99, -3.57, 18.45], [-6.99, -9.39, 19.4], [-4.99, -11.2, 20.18], [-4.99, -6.45, 20.39], [-6.99, -1.49, 21.28], [-6.99, -7.81, 21.56], [-4.99, -3.82, 22.28], [-4.99, -10.15, 22.56], [-6.99, -5.18, 23.45], [-6.99, -0.44, 23.66], [-4.99, -2.25, 24.44], [-6.99, -8.08, 25.35], [-4.99, -6.22, 26.17], [-4.98, -10.97, 26.4], [-6.97, -4.43, 27.3], [-7.0, -9.43, 27.57], [-4.98, -1.58, 28.18], [-4.99, -7.46, 28.46], [-7.0, -0.54, 29.61], [-6.98, -5.36, 29.72], [-5.0, -3.45, 30.25], [-10.98, -9.42, 7.3], [-8.99, -11.11, 8.17], [-8.99, -6.36, 8.12], [-2.99, -1.55, 9.3], [-3.0, -7.59, 9.36], [-8.99, -3.76, 10.28], [-8.98, -10.14, 10.55], [-3.0, -5.22, 11.38], [-3.0, -0.42, 11.63], [-1.0, -2.25, 12.45], [-2.99, -8.07, 13.4], [-8.98, -6.26, 14.18], [-8.98, -11.0, 14.4], [-2.99, -4.33, 15.29], [-10.98, -9.64, 15.57], [-1.0, -2.0, 16.29], [-8.98, -7.3, 16.57], [-2.99, -0.63, 17.46], [-2.99, -5.38, 17.67], [-8.98, -3.57, 18.45], [-10.98, -9.39, 19.4], [-8.98, -11.2, 20.18], [-8.98, -6.45, 20.39], [-2.99, -1.49, 21.28], [-2.99, -7.81, 21.56], [-8.98, -3.82, 22.28], [-8.98, -10.15, 22.56], [-2.99, -5.18, 23.45], [-2.99, -0.44, 23.66], [-1.0, -2.25, 24.44], [-2.98, -8.08, 25.35], [-8.99, -6.18, 26.21], [-8.98, -10.95, 26.4], [-3.01, -4.44, 27.32], [-10.95, -9.46, 27.56], [-1.0, -1.44, 28.12], [-8.97, -7.38, 28.55], [-2.97, -0.54, 29.62], [-3.03, -5.3, 29.78], [-8.97, -3.76, 30.42], [-0.95, -0.28, 48.66], [-7.49, -1.09, 48.42], [-2.35, -1.16, 48.42], [-8.97, -3.28, 48.42], [-7.6, -2.62, 47.49], [-6.27, -9.6, 47.25], [-6.35, -1.89, 46.24], [-7.6, -4.07, 46.24], [-0.87, -1.9, 46.23], [-0.94, -0.29, 45.35], [-7.6, -2.62, 44.91], [-2.18, -1.01, 44.04], [-4.94, -10.5, 44.04], [-7.7, -1.01, 44.04], [-2.28, -2.62, 43.17], [-0.95, -0.3, 42.72], [-1.05, -1.9, 41.85], [-6.27, -11.03, 41.85], [-7.5, -4.23, 41.85], [-7.6, -2.62, 40.98], [-6.27, -0.29, 40.53], [-8.83, -3.34, 39.66], [-7.6, -1.19, 39.66], [-6.37, -3.34, 39.67], [-0.95, -0.29, 38.8], [-7.6, -2.62, 38.34], [-11.69, -11.21, 37.48], [-0.95, -1.72, 37.48], [-6.17, -11.21, 37.47], [-2.28, -2.63, 36.61], [-0.96, -0.3, 36.17], [-7.52, -1.02, 35.27], [-2.29, -1.16, 35.27], [-9.01, -3.33, 35.29], [-7.59, -2.63, 34.28], [-6.27, -0.32, 34.01], [-6.37, -1.84, 33.11], [-7.52, -4.09, 33.13], [-0.92, -1.97, 33.09], [-0.95, -0.31, 32.88], [-4.94, -2.61, 48.66], [-3.5, -3.42, 48.42], [-6.34, -3.49, 48.42], [-4.98, -5.61, 48.42], [-3.61, -4.94, 47.49], [-6.27, -0.29, 47.25], [-2.36, -4.22, 46.24], [-3.6, -6.4, 46.24], [-4.86, -4.22, 46.23], [-4.94, -2.62, 45.35], [-3.61, -4.95, 44.91], [-6.17, -3.34, 44.04], [-4.94, -1.19, 44.04], [-3.71, -3.34, 44.04], [-6.27, -4.95, 43.17], [-4.94, -2.62, 42.72], [-5.04, -4.23, 41.85], [-6.27, -1.72, 41.85], [-3.51, -6.56, 41.85], [-3.61, -4.95, 40.98], [-2.28, -2.62, 40.53], [-4.84, -5.67, 39.66], [-3.61, -3.52, 39.66], [-2.38, -5.66, 39.67], [-4.94, -2.62, 38.8], [-3.61, -4.95, 38.34], [-3.71, -1.9, 37.48], [-4.94, -4.05, 37.48], [-6.17, -1.91, 37.47], [-6.27, -4.95, 36.62], [-4.95, -2.62, 36.16], [-3.52, -3.35, 35.31], [-6.28, -3.51, 35.31], [-5.02, -5.69, 35.28], [-3.61, -4.93, 34.3], [-2.3, -2.63, 34.03], [-2.4, -4.16, 33.14], [-3.53, -6.39, 33.06], [-4.9, -4.27, 33.17], [-4.95, -2.65, 32.68], [-4.94, -7.27, 48.66], [-3.5, -8.07, 48.42], [-6.34, -8.14, 48.42], [-4.98, -10.27, 48.42], [-3.61, -9.6, 47.49], [-6.27, -4.95, 47.25], [-10.34, -8.87, 46.24], [-11.59, -11.05, 46.24], [-4.86, -8.88, 46.23], [-4.94, -7.28, 45.35], [-3.61, -9.6, 44.91], [-6.17, -7.99, 44.04], [-4.94, -5.84, 44.04], [-3.71, -7.99, 44.04], [-6.27, -9.6, 43.17], [-4.94, -7.28, 42.72], [-5.04, -8.88, 41.85], [-6.27, -6.38, 41.85], [-11.49, -11.21, 41.85], [-3.61, -9.6, 40.98], [-10.27, -7.27, 40.53], [-4.84, -10.32, 39.66], [-3.61, -8.17, 39.66], [-10.36, -10.32, 39.67], [-4.94, -7.27, 38.8], [-3.61, -9.6, 38.34], [-3.71, -6.56, 37.48], [-4.94, -8.71, 37.48], [-6.17, -6.56, 37.47], [-6.27, -9.61, 36.6], [-4.95, -7.28, 36.18], [-3.54, -8.0, 35.25], [-6.27, -8.14, 35.25], [-5.03, -10.33, 35.27], [-3.61, -9.61, 34.25], [-10.26, -7.25, 33.99], [-10.38, -8.79, 33.07], [-11.51, -11.07, 33.08], [-4.91, -8.96, 33.08], [-4.94, -7.29, 32.99], [-8.93, -4.94, 48.66], [-7.49, -5.74, 48.42], [-2.35, -5.81, 48.42], [-8.97, -7.94, 48.42], [-7.6, -7.27, 47.49], [-2.28, -2.62, 47.25], [-6.35, -6.55, 46.24], [-7.6, -8.73, 46.24], [-8.85, -6.55, 46.23], [-8.93, -4.95, 45.35], [-7.6, -7.27, 44.91], [-2.18, -5.67, 44.04], [-8.93, -3.52, 44.04], [-7.7, -5.66, 44.04], [-10.26, -7.27, 43.17], [-8.94, -4.95, 42.72], [-9.03, -6.56, 41.85], [-2.28, -4.05, 41.85], [-7.5, -8.89, 41.85], [-7.6, -7.28, 40.98], [-6.27, -4.95, 40.53], [-8.83, -7.99, 39.66], [-7.6, -5.84, 39.66], [-6.37, -7.99, 39.67], [-8.93, -4.95, 38.8], [-7.6, -7.28, 38.34], [-7.7, -4.23, 37.48], [-8.93, -6.38, 37.48], [-2.18, -4.23, 37.47], [-10.26, -7.27, 36.6], [-8.93, -4.94, 36.16], [-7.51, -5.69, 35.28], [-2.29, -5.83, 35.28], [-9.02, -8.0, 35.26], [-7.61, -7.25, 34.24], [-6.27, -4.94, 34.05], [-6.39, -6.45, 33.07], [-7.53, -8.72, 33.07], [-8.9, -6.56, 33.06], [-8.93, -4.89, 32.72], [-8.93, -9.59, 48.66], [-7.49, -10.4, 48.42], [-10.34, -10.47, 48.42], [-4.98, -0.96, 48.42], [-3.61, -0.29, 47.49], [-10.26, -7.27, 47.25], [-6.35, -11.2, 46.24], [-3.6, -1.75, 46.24], [-8.85, -11.21, 46.23], [-8.93, -9.6, 45.35], [-3.61, -0.29, 44.91], [-10.16, -10.32, 44.04], [-8.93, -8.17, 44.04], [-7.7, -10.32, 44.04], [-6.27, -0.29, 43.17], [-8.94, -9.6, 42.72], [-9.03, -11.21, 41.85], [-10.26, -8.71, 41.85], [-3.51, -1.91, 41.85], [-3.61, -0.3, 40.98], [-6.27, -9.6, 40.53], [-4.84, -1.01, 39.66], [-7.6, -10.5, 39.66], [-2.38, -1.01, 39.67], [-8.93, -9.6, 38.8], [-3.61, -0.3, 38.34], [-7.7, -8.88, 37.48], [-8.93, -11.03, 37.48], [-10.16, -8.89, 37.47], [-6.27, -0.3, 36.6], [-8.94, -9.6, 36.17], [-7.53, -10.33, 35.26], [-10.26, -10.47, 35.26], [-5.03, -1.0, 35.29], [-3.62, -0.32, 34.25], [-6.28, -9.61, 34.01], [-6.39, -11.14, 33.08], [-3.56, -1.78, 33.1], [-8.9, -11.27, 33.07], [-8.94, -9.61, 32.91]], "largest_force_eV_per_A": 0.028}, "run_times": ["structure search with the learned potential PET-MAD and D3 (280 atoms): 570 s on 16 vCPUs (Intel Xeon).", "r²SCAN+rVV10 potentials and edges of a bulk crystal in our DFT code, 2 runs (10 to 20 atoms): 8 to 27 s each on 16 vCPUs (AMD EPYC).", "HSE06 band edges of a bulk crystal in our DFT code, 2 runs (10 to 20 atoms): 20 to 43 s each on 16 vCPUs (AMD EPYC, Intel Xeon).", "r²SCAN+rVV10 relaxation of a slab in our DFT code, 3 runs (80 to 280 atoms): 119 to 2,360 s each on 16 vCPUs (AMD EPYC, Intel Xeon).", "r²SCAN+rVV10 single point of a slab in our DFT code, 3 runs (80 to 280 atoms): 62 to 771 s each on 16 vCPUs (AMD EPYC)."]}